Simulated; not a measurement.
{"property": "structure and energy of a dislocation's core", "host": "Si", "host_structure": "diamond-cubic", "dislocation": "Frank partial of vacancy type", "burgers_vector": "1/3⟨111⟩, 3.14 Å long", "line": "⟨110⟩", "fault_plane": "{111}", "form": "first core: a bonding that the learned potential proposed, split or spread over 9 Å; second core: a bonding that the learned potential proposed, split or spread over 7 Å", "series": "The Frank partial of vacancy type by host and by form, and the dislocations of Si.", "cell": "A periodic cell of 308 atoms, 7.7 Å long along the line, has two straight dislocations of opposite sign, joined by a ribbon of intrinsic stacking fault. Each lies 16 Å from the nearest other, and the cell was strained to cancel its mean stress, except along the line.", "method": "Plane-wave PAW DFT, at 0 K, with no vibrations or spin–orbit coupling. Every run has a cutoff of 330 eV (the middle of its fade, and below the program's default for many elements) and Gaussian smearing of 0.01 eV. r²SCAN relaxed the structures, at its own lattice. The values in HSE06 and a dielectric-dependent r²SCAN hybrid (8.5% exact exchange, which is 1/ε∞ in r²SCAN) are single points on those. Each supercell's energy follows the DFT code's search for lower electronic states, magnetic ones included. Forces are under 0.005 eV/Å on a 1×1×2 k-mesh that is shifted by a quarter step. The final energies and bands are on Γ-centred meshes, of 1×1×6 in r²SCAN, and 1×1×4 in HSE06 and the dielectric-dependent r²SCAN hybrid.", "search": "Classical potentials, fitted to other crystals of this sort or to this one, relaxed 7346 starts from elasticity, some after heating. DFT relaxed 3 of their low or well-known forms. The learned potential PET-MAD then relaxed 640 random leaps from the lowest, and DFT relaxed 4 of its other forms. Only neutral cells of this period were tried.", "definition": "Energies are for each Å of one dislocation, as the mean of the two. The excess is over the same atoms in the perfect crystal, and depends on this cell. The core's energy is that less the array's anisotropic elastic energy and the fault's, such that a lone dipole of width d along x has 2 E_core + 2 K ln(d/b) + γd. So it depends on the choice of b as the core's radius. The excess volume is the cell's over the crystal's for the same atoms, at the crystal's length along the line. Forms are compared by the core's energy, with r²SCAN's elastic and fault energies in every method.", "known_errors": "This kind of calculation missed its check against measurements. Only 4 of 11 HSE06 level depths were within a factor of 1.5 (median error 61%), and those of partials in CdTe, ZnSe and GaN, which charge each other in these cells, were 680–850% too deep. r²SCAN matched 9 of 11 imaged forms, no better than guessing, missing AlN's edge and GaN's mixed core. Two spacings in CdTe were 1% and 11% too wide. Energies and bond lengths are unchecked. For the lowest forms of 12 partials and Lomer dislocations, a cell with 1.8 times the atoms changed the core's energy by 0.005 eV/Å (2%) on average, and the array's HSE06 gap by 0.05 eV (5%). Split and metallic cores can change several times as much. In 19 random cases, twice as many leaps from another seed found a lower form twice, by up to 0.015 eV/Å (4%), and once missed the first search's, by 0.07 eV/Å (12%). In 58 tests of r²SCAN, PBEsol and RPBE on small cells, these settings gave forces within 0.5% of those at 600 eV with the default cores.", "doubts": ["Some of these results are doubtful; see the notes after them."], "excess_energy_eV_per_ang": {"r²SCAN": 1.0, "HSE06": 0.996, "dielectric-dependent r²SCAN hybrid": 1.025}, "agreement": "They span 0.029 eV/Å, or 3% of their mean size.", "in_r²SCAN": {"core_energy_eV_per_ang": 0.723, "elastic_energy_eV_per_ang": 0.241, "prefactor_K_eV_per_ang": 0.439, "fault_energy_mJ_per_m2": 54, "excess_volume_ang3_per_ang": 2.8, "crystal": {"lattice_ang": {"a": 5.444}, "stiffness_GPa": {"C11": 167, "C12": 61, "C44": 81}}}, "forms": {"energy_over_r²SCAN's_lowest_form_eV_per_ang": {"first core: a bonding that the learned potential proposed, split or spread over 9 Å; second core: a bonding that the learned potential proposed, split or spread over 7 Å": {"r²SCAN": 0.0, "HSE06": 0.0, "dielectric-dependent r²SCAN hybrid": 0.0}, "5/7 ring, with every atom fourfold (rings as seen along the line)": {"r²SCAN": 0.073, "HSE06": 0.077, "dielectric-dependent r²SCAN hybrid": 0.074}}, "agreement": "No method puts another form more than 0.005 eV/Å below r²SCAN's lowest.", "caution": "Some of these results are doubtful; see the notes after them.", "notes_on_the_results": {"caution": ["The forms' two cores ended from 21 to 25 Å apart along x. The elastic term makes up for that only roughly: one 60° core of Si differed by 0.06 eV/Å (18%) between 17 and 21 Å."]}}, "Kohn_Sham_levels": {"about": "In eV above the perfect crystal's valence edge, as the potential at the atoms farthest from the cores places it, and at the mesh's k-points. Each lowest_empty_level includes any fall that r²SCAN finds on a mesh with 3×3 points across the line, which catches valleys away from Γ. They include the shifts from the array's strain and its fault. Where has_gap is false, bands overlap or are partly filled. bands has up to four filled and four empty ones that reach into the gap (in a magnetic cell each is one spin's), each as its lowest and highest level, its filling, and at its end nearest mid-gap its shares within 2.3 bonds of the first core and the second core (where an even spread gives 0.11).", "r²SCAN": {"crystal's_gap": 0.77, "highest_filled_level": 0.06, "lowest_empty_level": 0.38, "has_gap": true}, "HSE06": {"crystal's_gap": 1.15, "highest_filled_level": 0.08, "lowest_empty_level": 0.75, "has_gap": true, "bands": [[-0.13, 0.08, 1.0, 0.08, 0.07], [0.75, 1.28, 0.0, 0.22, 0.17], [1.09, 1.43, 0.0, 0.39, 0.2]]}, "dielectric-dependent r²SCAN hybrid": {"crystal's_gap": 1.14, "highest_filled_level": 0.08, "lowest_empty_level": 0.73, "has_gap": true}}, "structure_in_r²SCAN": {"about": "z is along the line, and y normal to {111}. The atoms nearest to a core are given as element, x, y and z in Å from its middle, and Löwdin charge in e (less the cell's mean). Atoms count as bonded within 1.2 times the crystal's bond.", "cell_ang": [[20.45, -20.39, -2.11], [19.4, 20.39, 1.97], [0.0, 0.0, 7.7]], "first core": {"period_ang": 7.7, "in_7.70_ang_of_line": {"rings_of_3_4_5_or_7_atoms": {"5": 8, "7": 8}, "atoms_without_their_four_usual_neighbours": {}}, "shortest_and_longest_bonds_ang": {"Si–Si": [2.29, 2.6]}, "least_and_greatest_bond_angle_deg": [87, 132], "least_and_greatest_Voronoi_volume_percent_over_the_crystal's": [-7.2, 20.2], "electron's_potential_energy_around_it_over_the_far_atoms'_eV": -0.02, "atoms": ["Si -0.17 0.01 6.12 0.00", "Si -1.12 -0.43 0.68 0.00", "Si 0.29 -1.36 2.33 0.01", "Si -0.66 -1.71 4.57 0.01", "Si -1.76 1.33 4.94 0.01", "Si 2.23 0.40 5.87 0.00", "Si -1.90 1.26 2.35 -0.01", "Si 2.30 0.11 2.06 -0.01", "Si 3.38 -0.60 0.04 0.01", "Si 3.41 -0.63 3.99 0.01", "Si -2.95 -1.93 0.19 -0.03", "Si 2.46 2.68 2.03 -0.01", "Si -2.97 -2.13 4.05 -0.01", "Si 0.24 -3.73 1.92 0.00", "Si 0.02 -3.78 5.56 -0.02", "Si 2.53 2.81 5.77 -0.01", "Si -1.61 3.54 1.97 0.01", "Si -1.61 3.57 5.60 -0.01", "Si -3.95 0.84 5.71 -0.01", "Si 0.58 4.07 2.63 -0.01", "Si 0.60 4.11 5.09 -0.01", "Si -4.15 0.86 2.03 0.00", "Si -4.13 -1.43 5.92 0.00", "Si 1.24 -4.19 7.57 0.01", "Si -4.14 -1.43 2.12 0.00"]}, "second core": {"period_ang": 7.7, "in_7.70_ang_of_line": {"rings_of_3_4_5_or_7_atoms": {"5": 8, "7": 4}, "atoms_without_their_four_usual_neighbours": {}}, "shortest_and_longest_bonds_ang": {"Si–Si": [2.28, 2.53]}, "least_and_greatest_bond_angle_deg": [89, 147], "least_and_greatest_Voronoi_volume_percent_over_the_crystal's": [-9.1, 19.8], "electron's_potential_energy_around_it_over_the_far_atoms'_eV": 0.01, "atoms": ["Si 1.10 -0.11 6.27 -0.02", "Si 1.17 -0.18 3.80 0.00", "Si 0.21 1.64 2.38 -0.03", "Si 0.05 1.94 6.13 0.01", "Si 0.69 -2.21 7.27 0.01", "Si -1.13 2.21 0.40 0.01", "Si 0.70 -2.41 3.62 0.01", "Si -1.17 2.33 4.13 0.01", "Si -1.51 -2.82 4.40 -0.01", "Si -1.51 -2.82 6.87 0.00", "Si 3.20 0.31 7.32 -0.02", "Si 3.40 0.27 3.63 0.00", "Si -3.26 1.02 0.10 0.00", "Si -3.27 1.04 3.96 -0.01", "Si 1.69 -3.12 1.60 0.01", "Si 2.11 3.05 1.99 -0.02", "Si -3.41 -1.49 7.62 -0.01", "Si -3.43 -1.48 3.87 -0.01", "Si 1.86 -3.25 5.51 0.01", "Si 2.08 3.18 5.81 -0.01", "Si 3.26 2.57 7.70 0.00", "Si 3.30 2.55 3.90 0.00", "Si 4.23 -0.45 1.60 0.01", "Si 4.44 -0.48 5.55 0.01"]}}, "notes_on_the_results": {"doubts": ["A core is split or spread over 9 Å, so its parts lie nearer to the other dislocation than its middle does, and its energy depends on this cell more than a compact one's."]}, "run_times": ["r²SCAN relaxations of a clean dipole's atoms and cell, in the DFT code, 6 runs (308 to 312 atoms): 380 to 507 s each on 16 vCPUs (AMD EPYC).", "r²SCAN band edges of a clean dipole, in the DFT code, 2 runs (308 atoms): 38 to 54 s each on 16 vCPUs (AMD EPYC).", "r²SCAN band edges of a clean dipole, in the DFT code (308 atoms): 23 s on one H200.", "r²SCAN single point of a clean dipole, with a search for lower electronic states, in the DFT code (308 atoms): 265 s on 16 vCPUs (AMD EPYC).", "HSE06 single point of a clean dipole, with a search for lower electronic states, in the DFT code (308 atoms): 28 s on one H200.", "dielectric-dependent r²SCAN hybrid single point of a clean dipole, with a search for lower electronic states, in the DFT code (308 atoms): 40 s on one H200.", "r²SCAN relaxations of the stacking fault alone, in the DFT code (12 atoms): 46 s on 8 vCPUs (AMD EPYC).", "a search for other forms of the cores, with the learned potential PET-MAD, 4 runs (308 to 312 atoms): 331 to 548 s each on 16 vCPUs (AMD EPYC, Intel Xeon).", "r²SCAN single point of the perfect supercell, with a search for lower electronic states, in the DFT code (336 atoms): 255 s on 16 vCPUs (AMD EPYC).", "HSE06 single point of the perfect supercell, with a search for lower electronic states, in the DFT code (336 atoms): 28 s on one H200.", "dielectric-dependent r²SCAN hybrid single point of the perfect supercell, with a search for lower electronic states, in the DFT code (336 atoms): 37 s on one H100."]}